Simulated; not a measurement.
{"formula": "CaN", "space_group": "C2/m", "property": "a calculation that gave no result", "of": {"calculation": "magnetocrystalline anisotropy", "settings": {"functional": "r2SCAN", "self-consistent": false}}, "method": {"name": "magnetocrystalline anisotropy, for the crystal as relaxed in r²SCAN", "program": "dft"}, "notes": ["The remaining notes are on the crystal's structure and ground state.", "r²SCAN can choose the wrong magnetic order, or give one to a crystal that really has none."], "caution": "The crystal's structure or ground state is in some doubt; see the notes after the results.", "structure": {"cell": {"a": 12.659, "b": 3.552, "c": 6.264, "beta": 94.73}, "sites": [["Ca", "4i", 0.1455, 0, 0.4135], ["Ca", "4i", 0.3414, 0, 0.1143], ["N", "4i", 0.2589, 0, 0.7522], ["N", "4i", 0.4761, 0, 0.4093]], "relaxed_in": "r²SCAN", "starting_structure": "a guess, made by putting other elements into another crystal's structure, and relaxing or resizing it with learned potentials"}, "ground_state": {"method": "r²SCAN", "program": "dft", "energy_above_hull_meV_per_atom": 0, "magnetic_order": "antiferromagnetic"}, "notes_on_the_results": {"notes": ["The anisotropy is not settled, since second variation couldn't be solved, and self-consistent runs alone aren't made for an order of so low a symmetry. The finest k-mesh has 60 points, with a smearing of 0.05 eV.", "The remaining notes are on the crystal's structure and ground state.", "Where a spin is spread over several atoms, as here, the gap in r²SCAN was typically about half of HSE06's in our tests."]}, "run_times": {"this_calculation": ["r²SCAN single point with force-theorem magnetic anisotropy, stopped by an error (16 atoms, 60 k-points, spin-polarised): 27 s on 16 vCPUs (AMD EPYC).", "r²SCAN single point (16 atoms, 60 k-points, spin-polarised): 11 s on 16 vCPUs (AMD EPYC).", "pymatgen, Ewald sums of magnetic dipoles: 1 s on 4 vCPUs (Intel Xeon).", "Together these used 10 vCPU-minutes."]}}